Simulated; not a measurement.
{"formula": "Cs3(SeO4)F", "space_group": "I4/mcm", "property": "orbital make-up of the electronic states", "method": {"name": "r²SCAN, with Löwdin's projections of the states", "program": "our DFT code", "known_error": "In our tests on 61 crystals, our DFT code and VASP agreed within 0.05 eV on a centre and 1 point on a share nine times in ten, but another choice of orbitals often changes a share by 10 to 60% of itself, and typically moves a centre by 0.1 eV, or by 0.3 for an early metal's d and 0.7 for a metal's p."}, "notes": ["Our DFT code projects the states on free atoms' orbitals, made orthogonal by Löwdin's method, and our own script averages over energy, so counts and shares are approximate.", "A shell's centre is the mean energy of the middle 80% of its filled states, over all its element's atoms, and its marks are the means around their 10% and 90% points. Its count includes its share of the bonds, so a formally empty shell has one too.", "What a shell has below the lowest energy that is counted, as in the 2s bands of N, O and F, is left out, so its count can be short.", "Energies are from the valence-band top, and states are counted down to −12 eV, or −17 for Cs 5p. A shell may have gaps between its marks, so its centre is a mean and needn't be a level. Weight in a distant band can pull a mark far out, and the centre too.", "The shares of the highest filled and the lowest empty state are means over any states that are degenerate with them. Those within 0.3 eV can differ, since a flatter band nearby can outweigh that state.", "The empty d shell of Cs isn't projected on, so the other atoms' shares take in part of that weight.", "These states are calculated without spin–orbit coupling, which would split Cs 5p and Se 4p.", "The remaining notes are on the crystal's structure and ground state.", "The gap in r²SCAN is typically 20 to 30% too narrow, by our tests."], "caution": "Some of these results are doubtful; see the notes after them.", "structure": {"cell": {"a": 8.116, "c": 12.264}, "sites": [["Cs", "4a", 0, 0, 0.25], ["Cs", "8h", 0.1912, 0.6912, 0], ["Se", "4b", 0, 0.5, 0.25], ["O", "16l", 0.1169, 0.6169, 0.3285], ["F", "4c", 0, 0, 0]], "relaxed_in": "r²SCAN", "starting_structure": "a guess, made by putting other elements into another crystal's structure, and relaxing or resizing it with learned potentials"}, "values": {"filled_shells": {"Cs 5p": {"electrons_per_atom": 5.9, "centre_eV": -5.78, "lower_mark_eV": -6.3, "upper_mark_eV": -5.0}, "Se 4p": {"electrons_per_atom": 1.4, "centre_eV": -4.59, "lower_mark_eV": -5.8, "upper_mark_eV": -3.8}, "O 2p": {"electrons_per_atom": 5.0, "centre_eV": -1.57, "lower_mark_eV": -5.2, "upper_mark_eV": -0.1}, "F 2p": {"electrons_per_atom": 5.9, "centre_eV": -0.65, "lower_mark_eV": -1.2, "upper_mark_eV": -0.4}}, "shares_within_0.3_eV_of_the_valence_band_top_percent": {"O 2p": 94, "F 2p": 4, "the rest": 2}, "shares_within_0.3_eV_of_the_conduction_band_bottom_percent": {"O 2p": 27, "the rest": 73}, "shares_of_the_highest_filled_state_percent": {"O 2p": 88, "F 2p": 8, "the rest": 3}, "shares_of_the_lowest_empty_state_percent": {"O 2p": 23, "the rest": 77}}, "ground_state": {"method": "r²SCAN", "program": "our DFT code", "energy_above_hull_meV_per_atom": 0, "magnetic_order": "none"}, "notes_on_the_results": {"notes": ["The highest energy at which Cs 5p holds most of the states is −5.25 eV, and the next band begins 0.45 eV above that.", "The rest of the states lies in shells that aren't named, such as most elements' outer s, or in no orbital, as between the atoms. At the conduction-band bottom it is so large that the named shells are a poor description. Most metals' empty p shells aren't projected on, so their neighbours' counts and shares take in part of that weight."]}, "run_times": {"this_property": ["Our DFT code, r²SCAN single point with density of states (18 atoms, 4×4×4 k-mesh, 9×9×9 k-mesh for the density of states): 39 s on 16 vCPUs (Intel Xeon)."]}}